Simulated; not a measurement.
{"material": "F-43m CuCl(100) on Fm-3m HoN(100)", "family": "junctions of semiconductors and insulators", "design": {"substrate": "HoN", "film": "CuCl", "fit": 1}, "method": "One abrupt interface between two stoichiometric slabs in vacuum, at 0 K, with the film strained to the substrate. Indices are on the axes of each space group's standard setting. Each crystal was relaxed beforehand in r²SCAN+rVV10 in VASP. The learned potential PET-MAD ranked its faces and endings, and with D3 chose the arrangement, and but for magnetic metals and some other magnets set the film's thinning and inner displacements and each slab's far face, which DFT holds as they are. r²SCAN+rVV10 in our DFT code (PAW, 480 eV, dipole correction) relaxed up to 6 Å on each side of the interface, and the same atoms of each slab alone, for up to three pairs of endings. The values are those of the pair with the highest work of separation less the cost of its two cuts, which is the potential's less what the bare slabs gain in DFT. Band edges are those of the unstrained bulk crystals in HSE06, plus any spin–orbit shift from r²SCAN in VASP, lined up by the atoms' potentials in each slab's middle, and followed to the interface along any field there.", "check_against_measurements": {"summary": "The valence offsets were compared with published measurements on 103 pairs, whatever face was measured, and the conduction offsets on 40, many of them derived from measured gaps. They were 0.91 and 0.93 eV off (root mean square). Half of the valence offsets were within 0.38 eV, but 19 missed by over 1 eV, and the worst by 3.9 eV. Sorted afterwards, those with a face that is said to be made neutral by a partly filled plane, or with a warning of a field, did no better than predicting no change, and those with a gap of over 6 eV were about 1.2 eV off. The work and the dipole are unchecked. About a fifth of the library was added after this comparison: most of its magnets, ordered alloys and semimetals, every crystal of over 24 atoms, and those with Pr, Nd or a noble gas.", "properties": {"valence offset": {"bar": "missed, with a mean error in a change of 0.92 eV, against a bar of 0.35 and 1.76 for predicting no change", "least_change_taken_as_resolved": "0.95 eV"}, "conduction offset": {"bar": "missed, with a mean error in a change of 0.70 eV, against a bar of 0.35 and 1.42 for predicting no change", "least_change_taken_as_resolved": "0.95 eV"}}}, "known_limit": "Where our DFT code holds a lanthanide's 4f shell in the core, it uses pslibrary's PAW files with an added f projector. That projector was set by agreement with VASP, so a repeat in VASP isn't wholly independent. Our DFT code often warns that a k-mesh, which is shifted off Γ, lacks the crystal's symmetry. For 107 bulk crystals with that warning, the HSE06 gaps were within 0.1 eV of VASP's. Its effect on the slabs is untested.", "warnings": ["The 4f electrons of Ho are held in the core, as for a trivalent atom, by pslibrary's PAW files with an added f projector that was set by agreement with VASP.", "Nothing tests how far the two crystals would react in time, or whether this interface could be grown. Other faces, endings or oxygen contents can give very different values."], "caution": "Some of these results are doubtful; see the notes after them.", "substrate": {"formula": "HoN", "space_group": "Fm-3m", "lattice_lengths_A": [4.844, 4.844, 4.844], "face": "(100)", "cells_in_the_ending": 1, "outer_planes_before_relaxing": "HoN, HoN at 2.4 Å", "on_the_relaxed_bare_face": "each element's outermost atom lies at a depth of 0.0 Å for Ho and 0.0 Å for N", "hse06_gap_eV": 0.83, "r2scan_rvv10_gap_without_spin_orbit_coupling_eV": 0.37, "spin_orbit_coupling_included": true, "bare_ionisation_energy_eV": 3.91, "bare_electron_affinity_eV": 3.08}, "film": {"formula": "CuCl", "space_group": "F-43m", "lattice_lengths_A": [5.329, 5.329, 5.329], "face": "(100)", "cells_in_the_ending": 2, "outer_planes_before_relaxing": "Cu, Cl₂ at 1.3 Å, Cu₂ at 2.7 Å", "on_the_relaxed_bare_face": "each element's outermost atom lies at a depth of 0.0 Å for Cl and 0.2 Å for Cu", "note": "The lattice lengths are the unstrained crystal's, and the bare levels the strained film's.", "hse06_gap_eV": 2.36, "r2scan_rvv10_gap_without_spin_orbit_coupling_eV": 0.94, "spin_orbit_coupling_included": true, "bare_ionisation_energy_eV": 5.97, "bare_electron_affinity_eV": 3.61}, "fit": "4 cells of CuCl(100) on 5 of HoN(100), with [01-1] along [01-3], in 58.7 Å² and 172 atoms; the film is strained by +1.6% and +1.6% in the plane and −2.8% along its normal", "values": {"valence_offset_eV": -0.42, "conduction_offset_eV": 1.12, "work_of_separation_J_per_m2": 1.19, "shortest_distance_across_A": 1.9, "interface_dipole_eV": 1.64, "alignment": "straddling (type I), with the lower conduction edge in HoN and the higher valence edge in HoN"}, "standard_errors": {}, "definitions": {"valence_offset_eV": "The film's valence edge less the substrate's.", "conduction_offset_eV": "The film's conduction edge less the substrate's.", "work_of_separation_J_per_m2": "The energy to part the interface into two relaxed slabs, with the film still strained.", "shortest_distance_across_A": "The shortest distance between an atom of the substrate and one of the film.", "interface_dipole_eV": "How far joining raises the film's levels against the substrate's, from where a common vacuum level puts them."}, "search": ["the learned potential PET-MAD, with D3's dispersion, relaxed 32 placings of 2 pairs of endings, and has a work of separation of 1.19 J/m² for this one", "HoN ends, before relaxing and in one cell of its face, in HoN, HoN at 2.4 Å", "CuCl(100) is made neutral by a partly filled outer plane, and ends, before relaxing and in 2 cells of its face, in Cu, Cl₂ at 1.3 Å, Cu₂ at 2.7 Å", "the potential has no spin, and was given Y in place of Ho"], "other_endings": ["in the same DFT with CuCl ending in Cl, Cu₂ at 1.3 Å, Cl₂ at 2.7 Å, which ranks 1.07 J/m² behind: valence offset −1.91 eV, conduction offset −0.38 eV, dipole +0.86 eV and work of separation 0.28 J/m², with a bare ionisation energy of 6.69 eV for CuCl and Cl–N nearest across (its joined cell's furthest atom, of Cu, moved 1.25 Å; less sure, for a field in a slab, charge in r²SCAN's own bands and a rearranged joined cell)"], "bonding": "shortest distance across 1.90 Å (Cu–N, the film's atom first); contacts within 1.17 times their covalent radii and 0.7 Å of both atoms' shortest: Cu–N 3.4 per nm² at 1.90 Å, Cl–Ho 6.8 per nm² at 2.95–3.05 Å, Cu–Ho 1.7 per nm² at 3.61 Å", "structure": {"cell_A": [[3.425, 6.851, 0.0], [-6.851, 3.425, 0.0], [0.0, 0.0, 60.48]], "symbols": "Ho N Ho N Ho N Ho N Ho N Ho N Ho N Ho N Ho N Ho N Ho N Ho N Ho N Ho N Ho N Ho N Ho N Ho N Ho N Ho N Ho N Ho N Ho N Ho N Ho N Ho N Ho N Ho N Ho N Ho N Ho N Ho N Ho N Ho N Ho N Ho N Ho N Ho N Ho N Ho N Ho N Ho N Ho N Ho N Ho N Ho N Ho N Ho N Ho N Ho N Cu Cl Cl Cu Cu Cl Cl Cu Cu Cl Cl Cu Cu Cl Cl Cu Cu Cl Cl Cu Cu Cl Cl Cu Cu Cl Cl Cu Cu Cl Cl Cu Cu Cl Cl Cu Cu Cl Cl Cu Cu Cl Cl Cu Cu Cl Cl Cu Cu Cl Cl Cu Cu Cl Cl Cu Cu Cl Cl Cu Cu Cl Cl Cu Cu Cl Cl Cu Cu Cl Cl Cu", "substrate_atoms": 100, "positions_from_the_learned_potential_A": [[-1.71, 5.14, 7.47], [-3.43, 6.85, 7.51], [-3.42, 3.43, 9.86], [-1.72, 5.14, 9.84], [-1.71, 5.14, 12.33], [-3.43, 3.43, 12.33], [-3.43, 3.43, 14.75], [-1.71, 5.14, 14.75], [-1.71, 5.14, 17.17], [-3.43, 6.85, 17.17], [-3.43, 3.43, 19.6], [-1.71, 5.14, 19.6], [-1.71, 5.14, 22.02], [-3.43, 3.43, 22.02], [-3.43, 3.43, 24.44], [-1.71, 5.14, 24.44], [-1.71, 5.14, 26.92], [-3.44, 3.42, 26.94], [-3.43, 3.41, 29.36], [-1.72, 5.13, 29.28], [-1.71, 8.56, 7.47], [3.42, 6.85, 7.51], [-3.42, 6.85, 9.86], [-1.72, 8.56, 9.84], [-1.71, 8.56, 12.33], [-3.43, 6.85, 12.33], [-3.43, 6.85, 14.75], [-1.71, 8.56, 14.75], [-1.71, 8.56, 17.17], [-3.43, 10.28, 17.17], [-3.43, 6.85, 19.6], [-1.71, 8.56, 19.6], [-1.71, 8.56, 22.02], [-3.43, 6.85, 22.02], [-3.43, 6.85, 24.44], [-1.71, 8.56, 24.44], [-1.72, 8.56, 26.93], [-3.42, 6.85, 26.93], [-3.49, 6.84, 29.35], [-1.73, 8.55, 29.32], [-5.14, 5.14, 7.47], [-0.0, 3.42, 7.51], [-6.85, 3.43, 9.86], [-5.14, 5.14, 9.84], [-5.14, 5.14, 12.33], [0.0, 0.0, 12.33], [0.0, 0.0, 14.75], [-5.14, 5.14, 14.75], [-5.14, 5.14, 17.17], [-0.0, 3.43, 17.17], [0.0, 0.0, 19.6], [-5.14, 5.14, 19.6], [-5.14, 5.14, 22.02], [0.0, 0.0, 22.02], [0.0, 0.0, 24.44], [-5.14, 5.14, 24.44], [-5.14, 5.12, 26.92], [-6.84, 3.42, 26.92], [-0.03, 0.04, 29.38], [-5.16, 5.14, 29.24], [1.71, 5.14, 7.47], [-0.0, 6.85, 7.51], [0.0, 3.43, 9.86], [1.71, 5.14, 9.84], [1.71, 5.14, 12.33], [-0.0, 3.43, 12.33], [-0.0, 3.43, 14.75], [1.71, 5.14, 14.75], [1.71, 5.14, 17.17], [-0.0, 6.85, 17.17], [-0.0, 3.43, 19.6], [1.71, 5.14, 19.6], [1.71, 5.14, 22.02], [-0.0, 3.43, 22.02], [-0.0, 3.43, 24.44], [1.71, 5.14, 24.44], [1.73, 5.13, 26.9], [-0.0, 3.44, 26.91], [0.02, 3.4, 29.36], [1.73, 5.15, 29.2], [-1.71, 1.71, 7.47], [-3.43, 3.42, 7.51], [0.0, 6.85, 9.86], [-1.72, 1.71, 9.84], [-1.71, 1.71, 12.33], [-0.0, 6.85, 12.33], [-0.0, 6.85, 14.75], [-1.71, 1.71, 14.75], [-1.71, 1.71, 17.17], [-3.43, 3.43, 17.17], [-0.0, 6.85, 19.6], [-1.71, 1.71, 19.6], [-1.71, 1.71, 22.02], [-0.0, 6.85, 22.02], [-0.0, 6.85, 24.44], [-1.71, 1.71, 24.44], [-1.7, 1.73, 26.9], [-0.01, 6.85, 26.93], [0.09, 6.85, 29.26], [-1.73, 1.74, 29.18], [-3.23, 4.58, 52.83], [-0.56, 1.34, 53.01], [-4.18, 2.68, 52.81], [-2.42, 1.55, 51.68], [-6.14, 3.4, 51.67], [-3.33, 8.6, 50.24], [-5.08, 5.19, 50.25], [1.81, 6.09, 49.02], [0.11, 2.66, 48.94], [-0.77, 0.95, 47.68], [-4.19, 2.66, 47.68], [-4.19, 6.94, 46.38], [-5.9, 3.51, 46.38], [-3.34, 8.65, 45.09], [-5.05, 5.23, 45.09], [-3.34, 4.37, 43.79], [0.09, 2.66, 43.79], [-0.77, 0.95, 42.49], [-4.19, 2.66, 42.49], [-2.48, 1.8, 41.2], [-5.9, 3.51, 41.2], [-3.34, 8.65, 39.9], [-5.05, 5.23, 39.9], [-3.34, 4.37, 38.61], [0.09, 2.66, 38.61], [-0.77, 0.95, 37.31], [-4.19, 2.66, 37.31], [-2.38, 1.65, 35.83], [-5.83, 3.37, 35.92], [-3.64, 8.73, 34.77], [-5.41, 5.31, 34.76], [0.88, 6.13, 32.51], [-1.61, 8.76, 33.88], [-0.79, 0.57, 32.18], [-3.81, 3.01, 32.32], [-1.68, 8.32, 31.22], [1.91, 6.29, 52.83], [-2.27, 6.47, 53.01], [0.96, 4.39, 52.81], [-4.13, 6.69, 51.68], [-1.0, 5.11, 51.67], [-1.62, 3.46, 50.24], [0.06, 6.9, 50.25], [-3.32, 4.37, 49.02], [-1.6, 7.8, 48.94], [-2.48, 6.08, 47.68], [0.95, 4.37, 47.68], [-2.48, 1.8, 46.38], [-0.77, 5.23, 46.38], [-1.62, 3.51, 45.09], [0.09, 6.94, 45.09], [1.8, 6.08, 43.79], [-1.62, 7.8, 43.79], [-2.48, 6.08, 42.49], [0.95, 4.37, 42.49], [-4.19, 6.94, 41.2], [-0.77, 5.23, 41.2], [-1.62, 3.51, 39.9], [0.09, 6.94, 39.9], [1.8, 6.08, 38.61], [-1.62, 7.8, 38.61], [-2.48, 6.08, 37.31], [0.95, 4.37, 37.31], [-4.08, 6.79, 35.87], [-0.53, 5.59, 36.19], [-1.76, 3.74, 34.97], [-0.11, 7.05, 34.52], [-3.31, 5.0, 33.95], [-0.69, 2.17, 33.77], [-3.02, 6.63, 32.28], [0.12, 4.09, 32.19], [-1.53, 5.33, 31.17]], "relaxed_positions_A": [[-1.71, 5.14, 7.47], [-3.43, 6.85, 7.51], [-3.42, 3.43, 9.86], [-1.72, 5.14, 9.84], [-1.71, 5.14, 12.33], [-3.43, 3.43, 12.33], [-3.43, 3.43, 14.75], [-1.71, 5.14, 14.75], [-1.71, 5.14, 17.17], [-3.43, 6.85, 17.17], [-3.43, 3.43, 19.6], [-1.71, 5.14, 19.6], [-1.71, 5.14, 22.02], [-3.43, 3.43, 22.02], [-3.43, 3.43, 24.44], [-1.71, 5.14, 24.44], [-1.72, 5.13, 26.86], [-3.44, 3.42, 26.9], [-3.44, 3.41, 29.27], [-1.72, 5.12, 29.19], [-1.71, 8.56, 7.47], [3.42, 6.85, 7.51], [-3.42, 6.85, 9.86], [-1.72, 8.56, 9.84], [-1.71, 8.56, 12.33], [-3.43, 6.85, 12.33], [-3.43, 6.85, 14.75], [-1.71, 8.56, 14.75], [-1.71, 8.56, 17.17], [-3.43, 10.28, 17.17], [-3.43, 6.85, 19.6], [-1.71, 8.56, 19.6], [-1.71, 8.56, 22.02], [-3.43, 6.85, 22.02], [-3.43, 6.85, 24.44], [-1.71, 8.56, 24.44], [-1.73, 8.57, 26.87], [-3.42, 6.85, 26.89], [-3.5, 6.84, 29.26], [-1.73, 8.56, 29.23], [-5.14, 5.14, 7.47], [-0.0, 3.42, 7.51], [-6.85, 3.43, 9.86], [-5.14, 5.14, 9.84], [-5.14, 5.14, 12.33], [0.0, 0.0, 12.33], [0.0, 0.0, 14.75], [-5.14, 5.14, 14.75], [-5.14, 5.14, 17.17], [0.0, 3.43, 17.17], [0.0, 0.0, 19.6], [-5.14, 5.14, 19.6], [-5.14, 5.14, 22.02], [0.0, 0.0, 22.02], [0.0, 0.0, 24.44], [-5.14, 5.14, 24.44], [-5.14, 5.13, 26.86], [-6.84, 3.42, 26.88], [-0.04, 0.05, 29.28], [-5.16, 5.14, 29.16], [1.71, 5.14, 7.47], [-0.0, 6.85, 7.51], [0.0, 3.43, 9.86], [1.71, 5.14, 9.84], [1.71, 5.14, 12.33], [0.0, 3.43, 12.33], [0.0, 3.43, 14.75], [1.71, 5.14, 14.75], [1.71, 5.14, 17.17], [0.0, 6.85, 17.17], [0.0, 3.43, 19.6], [1.71, 5.14, 19.6], [1.71, 5.14, 22.02], [0.0, 3.43, 22.02], [0.0, 3.43, 24.44], [1.71, 5.14, 24.44], [1.72, 5.13, 26.85], [-0.01, 3.43, 26.87], [0.02, 3.4, 29.27], [1.72, 5.15, 29.14], [-1.71, 1.71, 7.47], [-3.43, 3.42, 7.51], [0.0, 6.85, 9.86], [-1.72, 1.71, 9.84], [-1.71, 1.71, 12.33], [0.0, 6.85, 12.33], [0.0, 6.85, 14.75], [-1.71, 1.71, 14.75], [-1.71, 1.71, 17.17], [-3.43, 3.43, 17.17], [0.0, 6.85, 19.6], [-1.71, 1.71, 19.6], [-1.71, 1.71, 22.02], [0.0, 6.85, 22.02], [0.0, 6.85, 24.44], [-1.71, 1.71, 24.44], [-1.7, 1.73, 26.84], [-0.01, 6.85, 26.89], [0.09, 6.85, 29.18], [-1.73, 1.73, 29.13], [-3.21, 4.59, 52.78], [-0.54, 1.35, 52.96], [-4.16, 2.7, 52.76], [-2.4, 1.57, 51.63], [-6.12, 3.42, 51.62], [-3.31, 8.61, 50.19], [-5.06, 5.21, 50.2], [1.83, 6.1, 48.97], [0.13, 2.67, 48.89], [-0.75, 0.96, 47.63], [-4.17, 2.67, 47.63], [-4.17, 6.96, 46.33], [-5.89, 3.53, 46.33], [-3.32, 8.67, 45.03], [-5.03, 5.24, 45.03], [-3.32, 4.39, 43.74], [0.11, 2.67, 43.74], [-0.75, 0.96, 42.44], [-4.17, 2.67, 42.44], [-2.46, 1.82, 41.15], [-5.89, 3.53, 41.15], [-3.32, 8.67, 39.85], [-5.03, 5.24, 39.85], [-3.32, 4.39, 38.56], [0.11, 2.67, 38.56], [-0.75, 0.96, 37.26], [-4.17, 2.67, 37.26], [-2.36, 1.67, 35.77], [-5.82, 3.38, 35.88], [-3.62, 8.72, 34.74], [-5.4, 5.32, 34.7], [1.1, 5.99, 32.53], [-1.62, 8.78, 33.74], [-0.69, 0.53, 32.13], [-3.77, 3.03, 32.26], [-1.72, 8.35, 31.12], [1.92, 6.31, 52.78], [-2.26, 6.49, 52.96], [0.98, 4.41, 52.76], [-4.12, 6.71, 51.63], [-0.98, 5.13, 51.62], [-1.6, 3.47, 50.19], [0.07, 6.92, 50.2], [-3.31, 4.39, 48.97], [-1.59, 7.81, 48.89], [-2.46, 6.1, 47.63], [0.96, 4.39, 47.63], [-2.46, 1.82, 46.33], [-0.75, 5.24, 46.33], [-1.61, 3.53, 45.03], [0.11, 6.96, 45.03], [1.82, 6.1, 43.74], [-1.61, 7.81, 43.74], [-2.46, 6.1, 42.44], [0.96, 4.39, 42.44], [-4.17, 6.96, 41.15], [-0.75, 5.24, 41.15], [-1.61, 3.53, 39.85], [0.11, 6.96, 39.85], [1.82, 6.1, 38.56], [-1.61, 7.81, 38.56], [-2.46, 6.1, 37.26], [0.96, 4.39, 37.26], [-4.1, 6.78, 35.85], [-0.55, 5.55, 36.07], [-1.75, 3.74, 34.92], [-0.08, 7.06, 34.47], [-3.33, 4.94, 33.82], [-0.72, 2.21, 33.61], [-2.96, 6.65, 32.26], [0.11, 4.09, 32.13], [-1.58, 5.29, 31.07]], "largest_force_eV_per_A": 0.06}, "notes_on_the_results": {"warnings": ["CuCl's bare levels, and so the dipole, are those of its partly filled plane, and may be far from a real surface's. So may the line-up, where the crystals hardly bond.", "The joined cell has rearranged, moving an atom of Cu in CuCl by 2.2 Å, and another search could end elsewhere.", "Alone, the slab of CuCl has rearranged, moving an atom of Cu by 2.4 Å. Its bare levels are that slab's, and the work is measured against it."]}, "run_times": ["structure search with the learned potential PET-MAD and D3 (172 atoms): 377 s on 16 vCPUs (AMD EPYC).", "r²SCAN+rVV10 potentials and edges of a bulk crystal in our DFT code, 2 runs (2 atoms): 4 to 5 s each on 16 vCPUs (AMD EPYC).", "HSE06 band edges of a bulk crystal in our DFT code (2 atoms): 7 s on 16 vCPUs (AMD EPYC).", "HSE06 band edges of a bulk crystal in our DFT code (2 atoms): 5 s on 16 vCPUs (AMD EPYC).", "r²SCAN+rVV10 relaxation of a slab in our DFT code, 5 runs (72 to 172 atoms): 82 to 531 s each on 16 vCPUs (AMD EPYC, Intel Xeon).", "r²SCAN+rVV10 single point of a slab in our DFT code, 5 runs (72 to 172 atoms): 87 to 635 s each on 16 vCPUs (AMD EPYC)."]}